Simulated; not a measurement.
{"property": "cleavage with guests", "host": "Cu", "host_structure": "fcc", "plane": "(1 0 0)", "guest": "Sb on Cu sites", "coverage": "3.92 per nm², which is 1 in 4 of the plane's own cells", "series": ["The cleavage of fcc Cu on (1 0 0), with guests on Cu sites, 1 in 4 cells", "The cleavage of fcc Cu on (1 0 0), with Sb on Cu sites"], "definition": "The guests lie in an ordered sheet at the cut. The work of separation is the energy to part the crystal at a cut, per unit area, and so is the sum of the two new faces' energies. The rigid one moves the two sides apart with no atom relaxed, and the traction is its slope with the opening. The relaxed work's change for each guest is the guest's energy on the new face less that in the crystal, which is the segregation energy in Rice and Wang's theory of embrittlement. A negative one weakens the crystal. The number of guests is fixed, as in a fast fracture, and every cell is neutral. The relaxed work takes them from their lowest form in the crystal to their lowest on a face, and the rigid one parts the crystal as it has relaxed around them. The rigid values are those of one cut. The cut one layer further along, or one that leaves the guests on the other half, can be weaker. Other defects of the same atoms in the crystal, such as an interstitial guest beside a vacancy, weren't searched, and may be lower. The z axis is the plane's normal, so a slab's upper face is (1 0 0).", "method": "r²SCAN in VASP 6.6.1 (a patched build), on 32 sites that are 14.3 Å thick, in a cell of 5.05 × 5.05 Å, with about 12.5 Å of vacuum once they're apart. The learned potential PET-MAD ranked the plane's cuts, of which r²SCAN's lowest was taken, and searched the clean faces for a reconstruction in this cell. It then relaxed the guest from the faces' outermost Cu sites, and from each sort of Cu site in the crystal, in 22 relaxations. r²SCAN relaxed the lowest forms, and every value and structure here is DFT's. In the crystal the plane's lattice and the cell's lean were held, and its height relaxed on the coarser mesh, so the traction at no opening isn't quite zero. The guest was given no moment of its own in its relaxations. Proposed forms in which a layer peels off, or a whole dense plane of a clean face slides onto other sites, were left out, since in a metastable crystal they begin another phase. The slab's middle, with 8 of its atoms, was held as in the crystal. The rest was relaxed on 36 k-points, and the energy is on 121 k-points, with Methfessel–Paxton smearing of 0.3 eV and, where its faces differ, a dipole correction. A relaxation had that only if the slab has a gap and its two vacuum levels differ by over 1 eV. The closed cell has the same points in the plane, and its cut was opened by lengthening its third vector, with fewer points along that as it opens, which can move the curve's tail by up to 3% of the work. All values are from plane waves to 600 eV and the PAW datasets Cu_GW and Sb_d_GW. Stresses were corrected for the basis's Pulay stress. The clean cells were run without spin. PBEsol, RPBE and r²SCAN+rVV10 repeated the key energies, and the traction at r²SCAN's peak, as single points on its structures, strained to their own lattices, but for r²SCAN+rVV10, which is on r²SCAN's. The other functionals had the starting moments of r²SCAN's magnetic states, and tried no others. Bader's charges are from critic2. Neighbours are listed out to 3.08 Å, or to 1.22 times the nearest one's distance if that is more, and gaps are those on the k-mesh. There is no spin–orbit coupling, zero-point motion or temperature.", "known_errors": "On the cases calculated so far, the main method missed its check against published measurements, most of them taken from abstracts or at second hand: against solutes' measured enthalpies of segregation to elements' surfaces, the sign was right in 63 of 69. The size was off by 85% (0.33 eV) at the median of 30, and typically 1.7 times the measured one, and the order was right in 87% of the pairs whose measurements differ by over 30%. In a few tests, a finer k-mesh, a thicker slab or single points in a second code, our DFT code, moved a guest's change in the relaxed work by about 0.01 eV, or under 1% of its cell's work. A harder search of 9 random cases moved none by over 0.01 eV. Those forms are included, but a face, or a guest on a site, may have a lower one too. The changes in the rigid work and the traction depend far more on the guest's form, and on how it lies to the cut: with N in AlN, two equally low forms give the first as 0.0 and −1.0 eV. ", "change_in_the_relaxed_work_eV_per_guest": {"r2SCAN": -1.96, "PBEsol": -1.81, "RPBE": -1.52, "r2SCAN+rVV10": -2.01}, "agreement_on_that_change": "The methods agree on the sign. They span 0.49 eV, or 27% of their mean size.", "change_in_the_relaxed_work_percent": {"r2SCAN": -35.3, "PBEsol": -31.4, "RPBE": -36.2, "r2SCAN+rVV10": -30.9}, "change_in_the_rigid_work_eV_per_guest": {"r2SCAN": -1.45, "PBEsol": -1.34, "RPBE": -1.13, "r2SCAN+rVV10": -1.48}, "change_in_the_peak_traction_percent": {"r2SCAN": -24.0, "PBEsol": -21.0, "RPBE": -22.6, "r2SCAN+rVV10": -22.4}, "agreement_on_the_traction's_change": "The methods agree on the sign. They span 3 percentage points, or 13% of their mean size.", "relaxed_work_of_separation_J_per_m2": {"with_guests": {"r2SCAN": 2.25, "PBEsol": 2.5, "RPBE": 1.588, "r2SCAN+rVV10": 2.81}, "clean": {"r2SCAN": 3.48, "PBEsol": 3.64, "RPBE": 2.49, "r2SCAN+rVV10": 4.07}}, "peak_traction_GPa": {"with_guests": {"r2SCAN": 17.9, "PBEsol": 19.7, "RPBE": 14.1, "r2SCAN+rVV10": 19.6}, "clean": {"r2SCAN": 23.5, "PBEsol": 24.9, "RPBE": 18.2, "r2SCAN+rVV10": 25.2}}, "cut": {"bonds_broken_in_the_cell": "16 Cu–Cu of 2.53 Å", "outermost_atoms": "4 Cu on both faces", "gap_between_its_atomic_planes_ang": 1.79}, "perfect_crystal_r2SCAN": {"space_group": "Fm-3m (225)", "conventional_cell_to_which_the_indices_refer": {"a_ang": 3.573}, "atoms": [{"element": "Cu", "neighbours_ang": "12 Cu at 2.527", "bader_charge_e": 0.0}]}, "guest_in_the_crystal_r2SCAN": {"distance_from_the_cut's_middle_ang": 0.98, "neighbours_ang": "4 Cu at 2.527, 8 Cu at 2.679", "bader_charge_e": 0.12, "expansion_along_the_normal_on_the_coarser_mesh_ang": 0.42, "that_on_the_finer_mesh_estimated_from_its_remaining_stress_ang": 0.37, "starts_on_the_coarser_mesh": [{"start": "one of the search's", "ended": "as the one given"}], "structure": {"cell_ang": [[5.053, 0.0, 0.0], [0.0, 5.053, 0.0], [0.0, 0.0, 14.71]], "atoms_ang": ["Cu 1.291 1.291 1.042", "Cu 2.527 2.527 2.858", "Cu 3.790 3.790 4.645", "Cu 5.053 5.053 6.435", "Cu 6.317 6.317 8.226", "Cu 7.580 7.580 10.013", "Cu 8.816 8.816 11.829", "Cu 1.291 3.763 1.042", "Cu 2.527 5.053 2.847", "Cu 3.790 6.317 4.645", "Cu 5.053 7.580 6.435", "Cu 6.317 8.843 8.226", "Cu 7.580 10.107 10.024", "Cu 8.816 11.397 11.829", "Cu 10.107 12.634 13.790", "Cu 3.763 1.291 1.042", "Cu 5.053 2.527 2.847", "Cu 6.317 3.790 4.645", "Cu 7.580 5.053 6.435", "Cu 8.843 6.317 8.226", "Cu 10.107 7.580 10.024", "Cu 11.397 8.816 11.829", "Cu 12.634 10.107 13.790", "Cu 3.763 3.763 1.042", "Cu 5.053 5.053 2.850", "Cu 6.317 6.317 4.645", "Cu 7.580 7.580 6.435", "Cu 8.843 8.843 8.226", "Cu 10.107 10.107 10.021", "Cu 11.397 11.397 11.829", "Cu 12.634 12.634 13.790", "Sb 10.107 10.107 13.790"]}}, "guest_on_a_face_r2SCAN": {"face": "upper", "height_over_the_host's_outermost_atom_ang": 0.6, "neighbours_ang": "4 Cu at 2.597, 4 Cu at 2.952", "bader_charge_e": 0.0, "work_function_eV": {"upper_face": 4.45, "lower_face": 4.54}, "starts_on_the_coarser_mesh": [{"start": "one of the search's", "ended": "as the one given"}], "structure": {"cell_ang": [[5.053, 0.0, 0.0], [0.0, 5.053, 0.0], [0.0, 0.0, 25.0]], "atoms_ang": ["Cu 1.264 1.264 6.295", "Cu 2.526 2.526 8.024", "Cu 3.789 3.788 9.821", "Cu 5.053 5.053 11.610", "Cu 6.317 6.316 13.397", "Cu 7.580 7.580 15.211", "Cu 8.856 8.856 16.978", "Cu 1.264 3.788 6.295", "Cu 2.526 5.053 8.024", "Cu 3.789 6.318 9.821", "Cu 5.053 7.580 11.610", "Cu 6.317 8.843 13.397", "Cu 7.580 10.106 15.184", "Cu 8.856 11.357 16.978", "Cu 10.107 12.633 18.740", "Cu 3.789 1.264 6.295", "Cu 5.053 2.526 8.024", "Cu 6.318 3.788 9.821", "Cu 7.580 5.053 11.610", "Cu 8.843 6.316 13.397", "Cu 10.107 7.580 15.184", "Cu 11.357 8.856 16.978", "Cu 12.633 10.106 18.740", "Cu 3.789 3.788 6.295", "Cu 5.053 5.053 8.028", "Cu 6.318 6.318 9.821", "Cu 7.580 7.580 11.610", "Cu 8.843 8.843 13.397", "Cu 10.107 10.106 15.173", "Cu 11.357 11.357 16.978", "Cu 12.633 12.633 18.691", "Sb 10.107 10.106 19.342"]}}, "clean_slab_r2SCAN": {"work_function_eV": 4.56, "largest_move_from_the_crystal's_sites_ang": 0.03}, "rigid_opening_with_guests_r2SCAN": {"columns": ["opening_ang", "energy_J_per_m2", "traction_GPa"], "rows": ["0 | 0.0 | 1.39", "0.25 | 0.228 | 14.5", "0.45 | 0.56 | 17.7", "0.52 | 0.685 | 17.9", "0.65 | 0.916 | 17.4", "0.9 | 1.323 | 14.9", "1.4 | 1.906 | 8.8", "2.2 | 2.357 | 3.29", "apart | 2.603 | –"]}, "rigid_opening_clean_r2SCAN": {"columns": ["opening_ang", "energy_J_per_m2", "traction_GPa"], "rows": ["0 | 0.0 | 0.1", "0.25 | 0.249 | 17.7", "0.45 | 0.664 | 22.7", "0.58 | 0.967 | 23.5", "0.65 | 1.13 | 23.3", "0.9 | 1.684 | 20.7", "1.4 | 2.515 | 12.8", "2.2 | 3.167 | 4.8", "apart | 3.513 | –"]}, "run_times": ["r²SCAN relaxation of the crystal, in VASP (1 atoms): 227 s on 16 vCPUs (AMD EPYC).", "a search of cuts and their faces on the learned potential PET-MAD (8 atoms): 60 s on 16 vCPUs (AMD EPYC).", "r²SCAN relaxation of a slab, in VASP (8 atoms): 139 s on 16 vCPUs (AMD EPYC).", "r²SCAN relaxation of a slab, from a shake, in VASP (8 atoms): 301 s on 16 vCPUs (AMD EPYC).", "a search of faces in a wider cell on the learned potential PET-MAD (32 atoms): 388 s on 16 vCPUs (AMD EPYC).", "r²SCAN relaxation of a slab, in VASP, 2 runs (32 atoms): 767 to 789 s each on 32 vCPUs (AMD EPYC).", "r²SCAN relaxation of a slab, from a shake, in VASP (32 atoms): 2,096 s on 32 vCPUs (AMD EPYC).", "a search of a guest's sites on the learned potential PET-MAD (32 atoms): 176 s on 16 vCPUs (AMD EPYC).", "r²SCAN single point of the closed cell, in VASP, 3 runs (32 atoms): 682 to 835 s each on 32 vCPUs (AMD EPYC).", "r²SCAN single point of a slab, in VASP, 4 runs (32 atoms): 613 to 933 s each on 32 vCPUs (AMD EPYC, Intel Xeon).", "r²SCAN single point of a partly opened cut, in VASP, 14 runs (32 atoms): 439 to 873 s each on 32 vCPUs (AMD EPYC, Intel Xeon).", "PBEsol relaxation of the crystal, in VASP (1 atoms): 38 s on 16 vCPUs (AMD EPYC).", "PBEsol single point of the closed cell, in VASP, 2 runs (32 atoms): 482 to 665 s each on 32 vCPUs (AMD EPYC).", "PBEsol single point of a slab, in VASP, 4 runs (32 atoms): 492 to 821 s each on 32 vCPUs (AMD EPYC).", "PBEsol single point of a partly opened cut, in VASP, 2 runs (32 atoms): 432 to 502 s each on 32 vCPUs (AMD EPYC).", "RPBE relaxation of the crystal, in VASP (1 atoms): 43 s on 16 vCPUs (AMD EPYC).", "RPBE single point of the closed cell, in VASP, 2 runs (32 atoms): 410 to 613 s each on 32 vCPUs (AMD EPYC).", "RPBE single point of a slab, in VASP, 4 runs (32 atoms): 596 to 746 s each on 32 vCPUs (AMD EPYC, Intel Xeon).", "RPBE single point of a partly opened cut, in VASP, 2 runs (32 atoms): 307 to 481 s each on 32 vCPUs (AMD EPYC, Intel Xeon).", "r²SCAN+rVV10 single point of the closed cell, in VASP, 2 runs (32 atoms): 829 to 1,583 s each on 32 vCPUs (AMD EPYC).", "r²SCAN+rVV10 single point of a slab, in VASP, 4 runs (32 atoms): 889 to 1,122 s each on 32 vCPUs (AMD EPYC, Intel Xeon).", "r²SCAN+rVV10 single point of a partly opened cut, in VASP, 2 runs (32 atoms): 972 to 1,068 s each on 32 vCPUs (AMD EPYC).", "r²SCAN relaxation of the crystal with its guest, in VASP (32 atoms): 966 s on 32 vCPUs (AMD EPYC)."]}